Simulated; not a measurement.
{"reaction": "Pt(acac)2 + HN(CH3)2 → Pt(N(CH3)2)(acac) + Hacac", "what": "Protolysis in the gas: the N(CH3)2 of HN(CH3)2 takes the place of acac on Pt, and that leaves with its H.", "abbreviations": {"Hacac": "acetylacetone (enol), C5H8O2", "acac": "acetylacetonate, C5H7O2"}, "about": "One reaction of two uncharged molecules in the gas. The first is a precursor for atomic layer or chemical vapour deposition, a fragment of one or the product of its earlier exchanges, and the other a co-reactant, etchant, by-product or radical that it may meet. Such reactions run where doses overlap, and are only analogues of those on a surface. The reaction was listed by rule, so the same pair may react faster in another way, and its molecules may never have been made. Each is taken as a monomer, though some, such as BH3 and many of Al's, dimerise. Formulas show which atoms are joined, and no multiple bonds.", "method": {"program": "PySCF 2.15.1, in Gaussian basis sets with density fitting. Elements beyond Kr have scalar-relativistic core potentials, and lighter ones no relativity.", "search": "The learned potential OrbMol-v2 searched each molecule's shapes, conformers and spins. It sought the path from random guesses with the bonds half made, and by drawing the free molecules together, and followed each saddle down on both sides. Isomers of one complex are taken to interconvert freely.", "structures": "The lowest few forms of each molecule and the lowest path's saddles were relaxed in ωB97X-D3(BJ), in def2-TZVP with def2-SVP on C and H. So were that path's intermediates, and the reactants' complex and the deepest one where the potential binds them by over 34 kJ/mol, in one whole spin. That functional also gave the harmonic vibrations (by finite differences), the dipoles, the Mayer bond orders and the Hirshfeld charges, whose free atoms are spherical, spin-restricted Hartree–Fock ones.", "energies": "Single points on those structures in def2-TZVPD, with no counterpoise correction. ωB97M-V is the main method, and each molecule has the spin that is lowest in it. Open shells are unrestricted, and so is a singlet saddle, pair's complex or molecule with a partly filled d shell, where ωB97X-D3(BJ) finds that lower. Those states were tested for stability only in that functional, from which the others start. The d⁰ molecules of Cr, Ru and Os were tested too, unless a doubt says otherwise, but are taken as open shells only where all four functionals prefer that by 8 kJ/mol or more, since exact exchange favours it. Other singlet molecules are restricted and untested. r²SCAN has no exact exchange, and usually puts barriers too low. Spin–orbit coupling is left out, but for the levels of free O, OH and halogen atoms, which are from separate first-order PBE0 runs in our DFT code.", "thermal_terms": "Ideal gases at 1 bar, of rigid rotors with unscaled harmonic vibrations, each in one conformer. The entropy of modes under about 100 cm⁻¹ is damped by Grimme's formula. All the methods share these terms.", "rates": "Transition-state theory from the free reactants over each saddle, with Eckart's tunnelling. That is in series with their meeting, as hard spheres 5 Å across, and with the products' parting, by detailed balance with such a meeting (or for a single product, with its falling apart at kT/h). They're forward rates, in the limit of high pressure, with any complex in a steady state. An error of 10 kJ/mol changes one eightfold at 300 °C. The shared entropies' error can be tenfold too, and isn't in the spread."}, "known_errors": ["Against measurements on small molecules, ωB97M-V missed three of our five marks. Its reaction enthalpies are off by 7 kJ/mol on average (8%) in 27 cases with no transition metal, which passed, and by 20 (24%) in 14 with one, which missed. Its 16 rates of abstraction are off threefold on average, which passed. Its 12 other rates are off twentyfold, and their changes between like cases by 106%, which missed. The worst are its only two of transition metals: Ti(NMe2)4 with NH3 is ten million times too slow, for no known reason, and Fe(CO)4 with H2, which changes spin, 20,000 times too fast. Its 20 activation energies are off by 7 kJ/mol (42%), which missed. In that order CCSD(T), which lacks that Ti case, is off by 6%, 16%, elevenfold, eightfold and 21%. Four more cases have no calculated rate. Nearly all the rates are of silanes and germanes, and none is of Mo, W, Ru, Rh or Ir, nor of an exchange between centres, a silylation, an addition to an oxo or a transfer of O.", "In 47 random cases with a rate, most of them small, a separate search from other random starts gave one over ten times higher in 1 (2%), by 300,000 times, and over ten times lower in 2.", "DFT refines only the potential's lowest saddle for a stage, unless that fails. "], "molecules": {"Pt(acac)2": {"spin": "singlet", "reacting_bonds": ["Pt–O 1.99 Å, order 0.60; summed over that group's 2 donor atoms, 1.21"], "charges_e": ["Pt +0.34"], "dipole_D": 0.0, "symmetry_number": 4}, "HN(CH3)2": {"spin": "singlet", "reacting_bonds": ["H–N 1.01 Å, order 0.98"], "dipole_D": 1.07, "symmetry_number": 1}, "Pt(N(CH3)2)(acac)": {"spin": "singlet", "other_spins_over_it_kJ_mol": {"triplet": {"ωB97M-V": 39.6, "PBE0-D3(BJ)": 36.1, "r²SCAN-D4": 36.3}}, "reacting_bonds": ["Pt–N 1.86 Å, order 1.43"], "charges_e": ["Pt +0.23"], "dipole_D": 0.74, "symmetry_number": 2}, "Hacac": {"spin": "singlet", "reacting_bonds": ["H–O 1.01 Å, order 0.86"], "dipole_D": 3.23, "symmetry_number": 1}}, "reaction_enthalpy_at_298_K_kJ_mol": {"ωB97M-V": 145.3, "PBE0-D3(BJ)": 132.2, "r²SCAN-D4": 126.7, "range": "18.6 kJ/mol, 14% of their mean size", "signs": "agree"}, "of_which_zero_point_kJ_mol": -4.3, "reaction_entropy_at_298_K_J_mol_K": 36.3, "ωB97M-V_reaction_free_energy_at_1_bar_kJ_mol": {"100 °C": 131.7, "200 °C": 127.9, "300 °C": 124.1, "400 °C": 120.3}, "paths": [{"whole_spin": "singlet", "tries": 240, "path": "The lowest found. A lower one may exist.", "stages": [{"imaginary_mode_cm-1": "82i", "enthalpy_over_the_free_reactants_at_298_K_kJ_mol": {"ωB97M-V": 85.6, "PW6B95-D3(BJ)": 94.8, "PBE0-D3(BJ)": 88.9, "r²SCAN-D4": 91.4, "range": "9.2 kJ/mol, 10% of their mean size", "signs": "agree"}, "of_which_zero_point_kJ_mol": -4.3, "entropy_at_298_K_J_mol_K": -158.7, "parting": ["Pt–O 2.09 Å, order 0.38", "H–N 1.87 Å, order 0.09"], "forming": ["Pt–N 1.98 Å, order 0.82", "H–O 1.03 Å, order 0.77"], "charge_on_the_first_reactants_atoms_e": 0.07, "structure_Å": "Pt 0.00 0.00 0.00; C 1.54 4.65 3.78; H 2.64 4.57 3.78; H 1.29 5.68 3.47; H 1.16 4.46 4.79; C 0.95 3.66 2.80; O 0.15 2.81 3.17; C 1.37 3.78 1.40; H 2.08 4.56 1.13; C 0.93 2.97 0.41; C 1.34 3.08 -1.02; H 1.89 2.17 -1.32; H 0.46 3.14 -1.67; H 1.98 3.96 -1.17; O 0.01 2.00 0.63; C 0.75 -0.20 -4.27; H 0.81 -1.04 -4.97; H 1.69 0.37 -4.30; H -0.05 0.48 -4.60; C 0.47 -0.64 -2.85; O 0.40 0.30 -2.01; C 0.30 -2.01 -2.58; H 0.39 -2.70 -3.42; C 0.03 -2.58 -1.33; C -0.11 -4.07 -1.20; H 0.01 -4.59 -2.16; H -1.11 -4.30 -0.79; H 0.64 -4.45 -0.48; O -0.11 -1.96 -0.22; C -1.69 -0.67 2.24; H -2.49 -0.18 1.67; H -1.92 -0.55 3.32; H -1.72 -1.76 2.01; N -0.40 -0.07 1.94; H -0.16 1.76 1.61; C 0.65 -0.69 2.73; H 1.62 -0.20 2.52; H 0.76 -1.78 2.52; H 0.44 -0.57 3.80"}], "lowest_complexes_found": [{"what": "the reactants' complex", "enthalpy_over_the_free_reactants_at_298_K_kJ_mol": {"ωB97M-V": -36.0, "PBE0-D3(BJ)": -32.8, "r²SCAN-D4": -28.8, "range": "7.2 kJ/mol, 22% of their mean size", "signs": "agree"}, "entropy_at_298_K_J_mol_K": -154.0, "parting": ["Pt–O 2.00 Å, order 0.57", "H–N 1.04 Å, order 0.89"], "forming": ["Pt–N 2.03 Å, order 0.69", "H–O 1.80 Å, order 0.13"], "charge_on_the_first_reactants_atoms_e": -0.22}]}], "rates": {"°C": [100, 200, 300, 400], "log10_rate_constant_cm3_per_molecule_and_s": {"ωB97M-V": [-28.1, -24.3, -22.4, -21.2], "PBE0-D3(BJ)": [-27.3, -24.5, -22.7, -21.4], "r²SCAN-D4": [-27.6, -24.8, -23.0, -21.6], "range": [0.8, 0.5, 0.6, 0.4]}, "ωB97M-V_log10_chance_per_collision": [-18.6, -14.9, -13.1, -11.9], "ωB97M-V_limited_at_300_°C_by": "a saddle", "ωB97M-V_tunnelling_factor_at_the_highest_saddle": [1.0, 1.0, 1.0, 1.0]}, "doubts": ["Some of these results are doubtful; see the notes after them."], "notes_on_the_results": {"doubts": ["Pt(N(CH3)2)(acac) didn't converge in PW6B95-D3(BJ).", "In ωB97X-D3(BJ) Pt(N(CH3)2)(acac) has a singlet form at least 48 kJ/mol lower, in which one C–H bond has parted, so it may not last.", "A complex didn't converge in PW6B95-D3(BJ)."]}, "run_times": ["search over shapes, conformers and spins, with the learned potential OrbMol-v2 (29 atoms): 145 s on 16 vCPUs (AMD EPYC).", "ωB97X-D3(BJ) relaxations and vibrations, and single points in four functionals, in PySCF, 2 runs (24 to 29 atoms): 3,255 to 9,459 s each on 16 vCPUs (AMD EPYC).", "search over shapes, conformers and spins, with the learned potential OrbMol-v2, 3 runs (10 to 24 atoms): 25 to 131 s each on 4 vCPUs (AMD EPYC, Intel Xeon).", "ωB97X-D3(BJ) relaxations and vibrations, and single points in four functionals, in PySCF (10 atoms): 95 s on 4 vCPUs (AMD EPYC).", "ωB97X-D3(BJ) relaxations and vibrations, and single points in four functionals, in PySCF (15 atoms): 399 s on 8 vCPUs (AMD EPYC).", "search for a reaction's path, with the learned potential OrbMol-v2, 2 runs (39 atoms): 2,991 to 3,875 s each on 16 vCPUs (AMD EPYC).", "ωB97X-D3(BJ) saddle search and vibrations, and single points in four functionals, in PySCF (39 atoms): 12,187 s on 32 vCPUs (AMD EPYC).", "ωB97X-D3(BJ) relaxation of a complex, its vibrations, and single points in four functionals, in PySCF (39 atoms): 18,387 s on 32 vCPUs (AMD EPYC)."]}